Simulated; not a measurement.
{"formula": "RaAuF6", "space_group": "P-1", "property": "effective masses", "method": {"name": "r²SCAN without spin–orbit coupling or phonons, as the bare bands' conductivity masses, averaged over each edge's carriers at 300 K", "program": "The DFT code and BoltzTraP2 26.3.1"}, "notes": ["A carrier's mass is the harmonic mean over directions.", "The distance to the next band is the least at one k-point, among the states within 0.1 eV of the edge.", "Spin–orbit coupling on its heavy atoms can change the masses markedly.", "The moments are held in their order, which a real crystal may have lost at 300 K. Another order, even of nearly the same energy, can halve or double a heavy mass.", "Values are capped at 50 mₑ. A heavier mass is only rough, and the interpolation's noise can make it far too light.", "The remaining notes are on the crystal's structure and ground state.", "Nearly all the compounds of Ra from which the hull is built are copies of like elements' compounds, so a missing competing phase is likelier than usual.", "r²SCAN can choose the wrong magnetic order, or give one to a crystal that really has none."], "caution": "Some of these results are doubtful; see the notes after them.", "values": {"electron_mass_mₑ": 26, "electron_masses_by_direction_mₑ": {"at 4° from [110]": 16, "at 9° from [1−11]": 30, "at 22° from [011]": "over 50"}, "electron_density_of_states_mass_mₑ": 21, "effective_density_of_conduction_states_at_300_K_per_cm3": 2.5e+21, "distance_to_the_next_conduction_band_of_its_spin_eV": 0.0, "hole_mass_mₑ": 44, "hole_masses_by_direction_mₑ": {"at 20° from [1−1−1]": 26, "at 19° from [111]": 42, "at 18° from [01−1]": "over 50"}, "hole_density_of_states_mass_mₑ": 23, "effective_density_of_valence_states_at_300_K_per_cm3": 2.7e+21, "distance_to_the_next_valence_band_of_its_spin_eV": 1.23}, "structure": {"cell": {"a": 4.786, "b": 5.107, "c": 5.212, "alpha": 95.82, "beta": 98.1, "gamma": 98.21}, "sites": [["Ra", "1a", 0, 0, 0], ["Au", "1h", 0.5, 0.5, 0.5], ["F", "2i", 0.1621, 0.5623, 0.2762], ["F", "2i", 0.2739, 0.1708, 0.5595], ["F", "2i", 0.4327, 0.7397, 0.8444]], "relaxed_in": "r²SCAN", "starting_structure": "a guess, made by putting other elements into another crystal's structure, with its cell estimated from like compounds, by learned potentials and a fit to DFT's volumes"}, "ground_state": {"method": "r²SCAN", "program": "dft", "energy_above_hull_meV_per_atom": 0, "magnetic_order": "antiferromagnetic"}, "notes_on_the_results": {"notes": ["Electrons: 16.1 mₑ at 4° from [110], 29.6 at 9° from [1−11] and 51 at 22° from [011], with a harmonic mean of 26.0. Their density-of-states mass, with all bands and valleys, is 21.3 mₑ. At the edge's own wavevector, the next band of its spin lies 0.08 eV higher. Among the states within 0.1 eV of the edge, that vertical distance falls to zero.", "Holes: 25.5 mₑ at 20° from [1−1−1], 42.1 at 19° from [111] and 180 at 18° from [01−1], with a harmonic mean of 43.8. Their density-of-states mass, with all bands and valleys, is 22.8 mₑ. At the edge's own wavevector, the next band of its spin lies 1.37 eV lower. Among the states within 0.1 eV of the edge, that vertical distance falls to about 1.23 eV.", "The gap of these bands, 1.25 eV, is well under HSE06's, 2.61, so their edges may be other states than the real ones, or have other shapes.", "The magnetic cell is twice as large as the crystal's primitive cell. That folds the bands, so the next band can be the same one, brought from another wavevector.", "The remaining notes are on the crystal's structure and ground state.", "Without a U, the gap in r²SCAN of a compound with moments on an open d shell can be several times too narrow."], "on_the_method": {"known_error": "We have no test on magnets or on bands as narrow as its electrons' and holes', whose masses depend strongly on the functional, and whose real carriers often hop as small polarons."}}, "run_times": {"this_property": ["r²SCAN single point with band energies, 5 runs (16 atoms, 168 k-points, spin-polarised): from 18 s (bands at 2 k-points) to 1.8 min (bands at 320 k-points) on 16 vCPUs, summing to 4.6 min.", "BoltzTraP2, band interpolation and Boltzmann transport (16 atoms, 8 bands, 373 irreducible k-points): 5 s on 4 vCPUs (AMD EPYC).", "Together these used 74 vCPU-minutes."]}}